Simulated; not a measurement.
{"property": "local vibrational modes of a defect", "host": "wurtzite AlN", "formula": "AlN", "defect": "Si on a site of Al paired with a vacancy of Al", "symbol": "Si_Al–v_Al", "charge": "0", "space_group_of_the_host": "P6_3mc", "series": ["Local modes of Si on a site of Al paired with another defect, in wurtzite AlN", "Local modes of Si_Al–v_Al in wurtzite AlN, by charge", "Local modes of Si_Al–v_Al(0) across hosts"], "method": "Every value is calculated by DFT, and not measured, in the plane-wave PAW program VASP 6.6.1, and is in the meta-GGA r²SCAN unless it's under another method's name. The cell has 72 sites, on the lattice of r²SCAN in our DFT code, with one mean-value k-point, a cutoff of 500 eV and the PAW files Al, N_GW_new and Si. Each run began with a rough one in PBEsol. The form and spin that it starts from were the lowest at this charge in HSE06, in a search of many sites, shapes and spins in our DFT code, on an earlier build, in which this charge is stable for some Fermi levels. That leaves out states whose carrier spreads into the host's bands. Such a search misses a lower form in about 4% of cases. r²SCAN relaxed that start, and moved the light atom (Si#1) by ±0.02 Å along three axes. The other force constants began as the perfect supercell's in r²SCAN, with guessed springs for new bonds. Those that a local mode needs were then calculated, by further moves along it, until at least 95% of it lay along calculated moves. That analysis is by our own code. To compare methods, the screened hybrid HSE06 and the GGAs PBEsol and RPBE were each set to relax the defect in that cell, and to move it there along the highest of those modes, up to three (only the highest of a degenerate set), allowing for a small change in their shape. All keep that one lattice. Each method's own would change its values. There is no dispersion term, spin–orbit coupling, temperature or zero-point expansion of the lattice.", "lab_check": "For modes of heavier atoms, r²SCAN passed a check against 45 measured lines in semiconductors, with none in an oxide. It found no mode for one. Its harmonic values of the rest were 2.0% off on average and 9% at worst, and its changes between defects in one host were 8% off, with the right sign in 269 of the 270 that were over 3%. HSE06 was about 2% off, and PBEsol and RPBE 3 to 4% too low. Over both H and heavier atoms, 45 isotope shifts were 4.6% off. Most of the measured lines were read in abstracts, reviews and tables, and no mode in a gap of the host's bands was among them.", "known_error": "In 95 defects in oxides, nitrides and other crystals with wide gaps, a cell of about twice this size changed local modes by 0.5% on average and 2.6% at most, but for one that relaxed otherwise. A 2×2×2 k-mesh changed those of about 120 defects by 0.2% on average and 3% at most. Harder PAW files at 950 eV changed 115 defects' modes by 0.5% on average and 7% at most. Moving every atom changed three defects' by at most 0.2%. A mode near a band's edge can count as local in one cell and not in another, and one can be missed if it's weakly localised, above all in a gap, or if it lies mostly on a displaced neighbour. Under 1,000 cm⁻¹ HSE06's values, which come from its forces, are now and then rough. ", "definitions": "A local mode here lies outside the perfect crystal's phonon bands (over 1% above their top, or in a gap and 2.5% clear of them), and has at least 30% of its kinetic energy on the light atoms and their neighbours. The defect's other atoms may have modes of their own, which are given apart, and only where they were calculated and lie over 2% above the bands. The point group is that of the atoms within about 3 Å of the defect, to 0.05 Å. Modes that it makes degenerate are given as one, at their mean, since the cell's shape and its k-points can split them, and can lower the point group too. Wavenumbers are harmonic unless they're called anharmonic, and are for each element's commonest isotope. Whether a mode shows in infrared absorption or Raman scattering isn't calculated. A light atom's force constants and own wavenumbers are with every other atom held, along its three principal axes, and aren't lines of a spectrum. Its quartiles are those of the wavenumbers among which its kinetic energy along that axis is shared once all atoms move. Inside the host's bands these are rough, since they rest mostly on the perfect crystal's force constants, and are no sharp lines. A small v is a vacancy.", "structure_in_r²SCAN": {"shape": "One Si lies on a 4-fold site of Al, with 4 N at 1.69 to 1.80 Å. A 4-fold site of Al is empty, 3.11 Å from the Si.", "point_group": "C1", "atoms_Å": {"Si#1": "0.000 0.000 0.000", "N#2": "1.291 -0.906 -0.599", "N#3": "-0.012 0.039 1.798", "N#4": "-0.018 1.712 -0.549", "N#5": "-1.519 -0.797 -0.542", "N#6": "4.849 -0.945 -0.636", "N#7": "3.134 0.050 2.082", "N#8": "3.128 2.017 -0.632"}, "largest_force_left_eV/Å": 0.007}, "electrons_in_r²SCAN": {"net_spin_μB": 2, "moments_in_the_atoms'_spheres_μB": {"N#6": 0.47, "N#7": 0.34, "N#8": 0.47}, "least_gap_within_one_spin_at_the_k_point_eV": 0.59, "energies_of_other_net_spins_above_it_unrelaxed_eV": {"0 μB, with every electron paired (opposed spins weren't tried, and may lie lower)": 0.92, "4 μB": 4.94}}, "top_of_the_host's_phonon_bands_in_r²SCAN": "898 cm⁻¹, from the force constants of a perfect cell of 160 sites. Those lack the long-range field of the longest longitudinal optical waves, which may lie higher, or in a gap. Without that field a gap among the optical bands can also close, and a mode in it then isn't listed.", "local_modes": [{"r²SCAN_wavenumber_cm⁻¹": 970, "degeneracy": 1, "lies": "8% above the host's phonon bands", "motion": "It mainly stretches N#2–Si#1.", "shares_of_its_kinetic_energy": {"N#2": 0.69, "Si#1": 0.22}, "moves_for_a_longest_of_1": {"Si#1": "-0.29 0.23 0.14", "N#2": "0.67 -0.64 -0.36", "N#5": "-0.03 -0.05 -0.03"}, "changes_of_bonds_with_those_moves": {"Si#1–N#2": 1.39, "Si#1–N#3": -0.12, "Si#1–N#4": -0.15}, "direction_of_Si#1's_move": "69° from the c axis", "isotopes_in_r²SCAN": [{"change": "³⁰Si in place of ²⁸Si at Si#1", "wavenumber_cm⁻¹": 963, "shift_cm⁻¹": -6.9}, {"change": "¹⁵N in place of ¹⁴N at N#2", "wavenumber_cm⁻¹": 948, "shift_cm⁻¹": -22.0}], "by_method_cm⁻¹": {"r²SCAN": 970, "HSE06": 970, "PBEsol": 952, "RPBE": 954}, "methods'_range_as_%_of_their_mean": 1.9}], "light_atoms_in_r²SCAN": [{"atom": "Si#1", "neighbours_Å": {"N#2": 1.687, "N#3": 1.798, "N#4": 1.798, "N#5": 1.799}, "principal_axes": [{"axis": "-0.71 0.60 0.36", "force_constant_eV/Å²": 40.7, "own_wavenumber_cm⁻¹": 629, "quartiles_cm⁻¹": [330, 530, 840]}, {"axis": "-0.20 -0.67 0.72", "force_constant_eV/Å²": 28.4, "own_wavenumber_cm⁻¹": 525, "quartiles_cm⁻¹": [320, 450, 670]}, {"axis": "0.67 0.44 0.59", "force_constant_eV/Å²": 27.2, "own_wavenumber_cm⁻¹": 515, "quartiles_cm⁻¹": [310, 440, 650]}]}], "bonds_by_method_Å": {"Si#1–N#2": {"r²SCAN": 1.687, "HSE06": 1.688, "PBEsol": 1.693, "RPBE": 1.694}}, "host_crystal": {"primitive_cell_Å": ["3.1071 0.0000 0.0000", "-1.5536 2.6908 0.0000", "0.0000 0.0000 4.9789"], "supercell_matrices": {"72 sites": [[-3, -1, -1], [3, 1, -1], [0, -3, 1]]}}, "run_times": ["r²SCAN relaxation, force constants and local modes, in VASP, in the small cell (71 atoms): 1,889 s on 16 vCPUs (AMD EPYC).", "HSE06 relaxation and displacements, in VASP, in the small cell (71 atoms): 1,668 s on 32 vCPUs (AMD EPYC).", "PBEsol relaxation and displacements, in VASP, in the small cell (71 atoms): 516 s on 16 vCPUs (Intel Xeon).", "RPBE relaxation and displacements, in VASP, in the small cell (71 atoms): 301 s on 16 vCPUs (Intel Xeon).", "r²SCAN single point at another spin, in VASP, in the small cell, 2 runs (71 atoms): 85 to 162 s each on 16 vCPUs (AMD EPYC, Intel Xeon)."]}